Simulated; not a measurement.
{"reaction": "Ru(acac)2(CO)2 + Al(CH3)3 → Ru(acac)(CH3)(CO)2 + Al(acac)(CH3)2", "what": "Exchange of ligands in the gas: acac on Ru changes places with CH3 on the Al of Al(CH3)3.", "abbreviations": {"acac": "acetylacetonate, C5H7O2"}, "about": "One reaction of two uncharged molecules in the gas. The first is a precursor for atomic layer or chemical vapour deposition, a fragment of one or the product of its earlier exchanges, and the other a co-reactant, etchant, by-product or radical that it may meet. Such reactions run where doses overlap, and are only analogues of those on a surface. The reaction was listed by rule, so the same pair may react faster in another way, and its molecules may never have been made. Each is taken as a monomer, though some, such as BH3 and many of Al's, dimerise. Formulas show which atoms are joined, and no multiple bonds.", "method": {"program": "PySCF 2.15.1, in Gaussian basis sets with density fitting. Elements beyond Kr have scalar-relativistic core potentials, and lighter ones no relativity.", "search": "The learned potential OrbMol-v2 searched each molecule's shapes, conformers and spins. It sought the path from random guesses with the bonds half made, and by drawing the free molecules together, and followed each saddle down on both sides. Isomers of one complex are taken to interconvert freely.", "structures": "The lowest few forms of each molecule and the lowest path's saddles were relaxed in ωB97X-D3(BJ), in def2-TZVP with def2-SVP on C and H. So were that path's intermediates, and the reactants' complex and the deepest one where the potential binds them by over 34 kJ/mol, in one whole spin. That functional also gave the harmonic vibrations (by finite differences), the dipoles, the Mayer bond orders and the Hirshfeld charges, whose free atoms are spherical, spin-restricted Hartree–Fock ones. A structure that is marked as repeated is ωB97X-V's instead, as are its vibrations.", "energies": "Single points on those structures in def2-TZVPD, with no counterpoise correction. ωB97M-V is the main method, and each molecule has the spin that is lowest in it. Open shells are unrestricted, and so is a singlet saddle, pair's complex or molecule with a partly filled d shell, where ωB97X-D3(BJ) finds that lower. Those states were tested for stability only in that functional, from which the others start. The d⁰ molecules of Cr, Ru and Os were tested too, unless a doubt says otherwise, but are taken as open shells only where all four functionals prefer that by 8 kJ/mol or more, since exact exchange favours it. Other singlet molecules are restricted and untested. r²SCAN has no exact exchange, and usually puts barriers too low. Spin–orbit coupling is left out, but for the levels of free O, OH and halogen atoms, which are from separate first-order PBE0 runs in our DFT code.", "thermal_terms": "Ideal gases at 1 bar, of rigid rotors with unscaled harmonic vibrations, each in one conformer. The entropy of modes under about 100 cm⁻¹ is damped by Grimme's formula. All the methods share these terms.", "rates": "Transition-state theory from the free reactants over each saddle, with Eckart's tunnelling. That is in series with their meeting, as hard spheres 5 Å across, and with the products' parting, by detailed balance with such a meeting (or for a single product, with its falling apart at kT/h). They're forward rates, in the limit of high pressure, with any complex in a steady state. An error of 10 kJ/mol changes one eightfold at 300 °C. The shared entropies' error can be tenfold too, and isn't in the spread."}, "known_errors": ["Against measurements on small molecules, ωB97M-V missed three of our five marks. Its reaction enthalpies are off by 7 kJ/mol on average (8%) in 27 cases with no transition metal, which passed, and by 20 (24%) in 14 with one, which missed. Its 16 rates of abstraction are off threefold on average, which passed. Its 12 other rates are off twentyfold, and their changes between like cases by 106%, which missed. The worst are its only two of transition metals: Ti(NMe2)4 with NH3 is ten million times too slow, for no known reason, and Fe(CO)4 with H2, which changes spin, 20,000 times too fast. Its 20 activation energies are off by 7 kJ/mol (42%), which missed. In that order CCSD(T), which lacks that Ti case, is off by 6%, 16%, elevenfold, eightfold and 21%. Four more cases have no calculated rate. Nearly all the rates are of silanes and germanes, and none is of Mo, W, Ru, Rh or Ir, nor of an exchange between centres, a silylation, an addition to an oxo or a transfer of O.", "In 47 random cases with a rate, most of them small, a separate search from other random starts gave one over ten times higher in 1 (2%), by 300,000 times, and over ten times lower in 2.", "DFT refines only the potential's lowest saddle for a stage, unless that fails. "], "molecules": {"Ru(acac)2(CO)2": {"spin": "singlet", "reacting_bonds": ["Ru–O 2.05 Å, order 0.52; summed over that group's 2 donor atoms, 0.96"], "charges_e": ["Ru +0.45"], "dipole_D": 2.99, "symmetry_number": 2}, "Al(CH3)3": {"spin": "singlet", "reacting_bonds": ["Al–C 1.96 Å, order 1.05"], "dipole_D": 0.01, "symmetry_number": 6}, "Ru(acac)(CH3)(CO)2": {"spin": "singlet", "reacting_bonds": ["Ru–C 2.05 Å, order 1.11"], "charges_e": ["Ru +0.41"], "dipole_D": 3.52, "symmetry_number": 1}, "Al(acac)(CH3)2": {"spin": "singlet", "reacting_bonds": ["Al–O 1.85 Å, order 0.67; summed over that group's 2 donor atoms, 1.34"], "charges_e": ["Al +0.50"], "dipole_D": 4.59, "symmetry_number": 2}}, "reaction_enthalpy_at_298_K_kJ_mol": {"ωB97M-V": -131.3, "PW6B95-D3(BJ)": -146.7, "PBE0-D3(BJ)": -146.9, "r²SCAN-D4": -140.4, "range": "15.6 kJ/mol, 11% of their mean size", "signs": "agree"}, "of_which_zero_point_kJ_mol": 6.0, "reaction_entropy_at_298_K_J_mol_K": 7.8, "ωB97M-V_reaction_free_energy_at_1_bar_kJ_mol": {"100 °C": -135.1, "200 °C": -137.2, "300 °C": -139.4, "400 °C": -141.8}, "paths": [{"whole_spin": "singlet", "tries": 360, "path": "The lowest found. A lower one may exist.", "stages": [{"repeated": "So it was repeated in ωB97X-V, which gave any structure and vibrations here. ", "saddle_between": "the reactants' complex and the products' complex, by descents on the potential, whose saddle is like this one", "imaginary_mode_cm-1": "127i", "enthalpy_over_the_free_reactants_at_298_K_kJ_mol": {"ωB97M-V": 12.6, "PW6B95-D3(BJ)": 6.7, "PBE0-D3(BJ)": 18.4, "r²SCAN-D4": 22.6, "range": "15.9 kJ/mol, 105% of their mean size", "signs": "agree"}, "of_which_zero_point_kJ_mol": 0.9, "entropy_at_298_K_J_mol_K": -197.1, "parting": ["Ru–O 2.12 Å, order 0.35; summed over that group's 2 donor atoms, 0.40", "Al–C 2.05 Å, order 0.82"], "forming": ["Ru–C 2.89 Å, order 0.22", "Al–O 1.84 Å, order 0.59"], "charge_on_the_first_reactants_atoms_e": 0.29, "structure_Å": "Ru 0.00 0.00 0.00; C 0.41 1.99 3.85; H -0.17 2.55 4.60; H 1.38 2.48 3.69; H 0.61 0.97 4.23; C -0.31 1.88 2.52; O 0.37 1.35 1.59; C -1.64 2.36 2.43; H -2.12 2.71 3.34; C -2.33 2.50 1.22; C -3.75 2.99 1.18; H -3.82 3.88 0.53; H -4.13 3.24 2.19; H -4.38 2.21 0.73; O -1.77 2.23 0.10; C 1.23 -2.53 3.22; H 0.72 -2.98 4.08; H 1.71 -3.33 2.62; H 2.03 -1.86 3.57; C 0.29 -1.76 2.33; O 0.86 -1.26 1.30; C -1.06 -1.64 2.69; H -1.38 -2.14 3.61; C -2.05 -1.00 1.91; C -3.49 -1.00 2.38; H -3.72 0.01 2.76; H -4.15 -1.20 1.52; H -3.67 -1.73 3.18; O -1.85 -0.39 0.82; C 1.73 0.40 -0.67; O 2.79 0.62 -1.03; C -0.26 -1.38 -1.23; O -0.43 -2.25 -1.95; Al -2.20 1.95 -1.67; C -3.56 0.52 -1.86; H -3.26 -0.44 -1.41; H -4.53 0.80 -1.40; H -3.78 0.34 -2.93; C -2.69 3.72 -2.40; H -1.91 4.49 -2.21; H -3.63 4.12 -1.97; H -2.85 3.69 -3.49; C -0.38 1.47 -2.45; H 0.43 2.19 -2.22; H 0.07 0.52 -2.78; H -0.81 1.86 -3.41"}], "lowest_complexes_found": [{"what": "the products' complex", "enthalpy_over_the_free_reactants_at_298_K_kJ_mol": {"ωB97M-V": -169.2, "PW6B95-D3(BJ)": -171.1, "PBE0-D3(BJ)": -163.4, "r²SCAN-D4": -165.6, "range": "7.7 kJ/mol, 5% of their mean size", "signs": "agree"}, "entropy_at_298_K_J_mol_K": -206.7, "parting": ["Ru–O 2.25 Å, order 0.15", "Al–C 3.56 Å, order 0.02"], "forming": ["Ru–C 2.08 Å, order 1.05", "Al–O 1.87 Å, order 0.63; summed over that group's 2 donor atoms, 1.20"], "charge_on_the_first_reactants_atoms_e": 0.13}, {"what": "the reactants' complex", "enthalpy_over_the_free_reactants_at_298_K_kJ_mol": {"ωB97M-V": -79.6, "PW6B95-D3(BJ)": -76.7, "PBE0-D3(BJ)": -68.2, "r²SCAN-D4": -67.0, "range": "12.6 kJ/mol, 17% of their mean size", "signs": "agree"}, "entropy_at_298_K_J_mol_K": -205.7, "parting": ["Ru–O 2.06 Å, order 0.48; summed over that group's 2 donor atoms, 0.72", "Al–C 1.97 Å, order 1.08"], "forming": ["Ru–C 3.82 Å, order 0.00", "Al–O 2.01 Å, order 0.38"], "charge_on_the_first_reactants_atoms_e": 0.37}]}], "rates": {"°C": [100, 200, 300, 400], "log10_rate_constant_cm3_per_molecule_and_s": {"ωB97M-V": [-18.4, -17.8, -17.4, -17.0], "PW6B95-D3(BJ)": [-17.6, -17.2, -16.8, -16.5], "PBE0-D3(BJ)": [-19.3, -18.5, -17.9, -17.5], "r²SCAN-D4": [-19.8, -18.9, -18.3, -17.8], "range": [2.2, 1.7, 1.5, 1.3]}, "ωB97M-V_log10_chance_per_collision": [-8.9, -8.3, -7.9, -7.6], "ωB97M-V_limited_at_300_°C_by": "a saddle", "ωB97M-V_tunnelling_factor_at_the_highest_saddle": [1.0, 1.0, 1.0, 1.0]}, "run_times": ["search over shapes, conformers and spins, with the learned potential OrbMol-v2 (33 atoms): 311 s on 16 vCPUs (AMD EPYC).", "ωB97X-D3(BJ) relaxations and vibrations, and single points in four functionals, in PySCF (33 atoms): 7,561 s on 32 vCPUs (AMD EPYC).", "search over shapes, conformers and spins, with the learned potential OrbMol-v2, 3 runs (13 to 23 atoms): 26 to 125 s each on 4 vCPUs (AMD EPYC).", "ωB97X-D3(BJ) relaxations and vibrations, and single points in four functionals, in PySCF (13 atoms): 320 s on 4 vCPUs (AMD EPYC).", "ωB97X-D3(BJ) relaxations and vibrations, and single points in four functionals, in PySCF (23 atoms): 2,468 s on 16 vCPUs (AMD EPYC).", "ωB97X-D3(BJ) relaxations and vibrations, and single points in four functionals, in PySCF (23 atoms): 1,598 s on 8 vCPUs (AMD EPYC).", "search for a reaction's path, with the learned potential OrbMol-v2, 2 runs (46 atoms): 4,546 to 6,071 s each on 16 vCPUs (AMD EPYC).", "ωB97X-D3(BJ) saddle search and vibrations, and single points in four functionals, in PySCF (46 atoms): 25,820 s on 32 vCPUs (AMD EPYC).", "ωB97X-V saddle search and vibrations, and single points in four functionals, in PySCF (46 atoms): 48,978 s on 32 vCPUs (AMD EPYC).", "ωB97X-D3(BJ) relaxation of a complex, its vibrations, and single points in four functionals, in PySCF, 2 runs (46 atoms): 19,227 to 28,530 s each on 32 vCPUs (AMD EPYC).", "search for a reaction's path, with the learned potential OrbMol-v2 (46 atoms): 3,614 s on 32 vCPUs (AMD EPYC)."]}